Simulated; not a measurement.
{"series": "The size of Sn on a site of Al in crystals with a gap, at the charge +1", "what_changes": "the host", "about": "These values are gathered from the members' own records, and the series may have further members that aren't given here. A pair of members is compared in the methods that have both. The methods disagree on it if two put it in opposite orders, each by more than any stated margin, and it's otherwise too close to tell if one is within that margin. Signs are counted likewise. A percentage is null where the mean size is within the margin. Agreement between methods doesn't show that they're right.", "quantities": [{"quantity": "the relaxation volume with the Fermi level tied to the conduction band's edge, in Å³", "methods_and_checks": ["Plane-wave PAW DFT, from supercells' stresses, with each method on its own lattice. Against measurements, and as a share of their mean size, HSE06 missed the volumes of 12 dopants in Si, Ge, GaAs and diamond by 20% on average, the pressure shifts of 16 levels in Si, Ge, GaAs and InP by 19%, and the traceless dipoles of 6 defects in Si and diamond by 26%, with every clear sign right. Most of those levels' shifts are largely the band's own. No other host was checked, and so no oxide or nitride."], "members": [{"member": "rhombohedral LaAlO3", "HSE06": 12.0, "DD-r²SCAN": 11.8, "r²SCAN": 12.6}, {"member": "wurtzite AlN", "HSE06": 14.6, "DD-r²SCAN": 14.5, "r²SCAN": 14.7}, {"member": "zinc-blende AlAs", "HSE06": 6.1, "DD-r²SCAN": 6.5, "r²SCAN": 6.8}, {"member": "α-Al2O3", "HSE06": 17.2, "DD-r²SCAN": 16.8, "r²SCAN": 17.2}], "agreement": {"margin": 0.7, "all methods": {"on_each_member's_sign": {"agree": 4, "disagree": 0}, "on_each_pair's_order": {"agree": 6, "disagree": 0}}, "DD-r²SCAN against HSE06": {"on_each_member's_sign": {"agree": 4, "disagree": 0}, "on_each_pair's_order": {"agree": 6, "disagree": 0}, "mean_difference": -0.075, "mean_absolute_difference_as_percent_of_the_mean_size": 2.2, "mean_absolute_difference_in_changes_between_members_as_percent_of_their_mean_size": 7.0}, "r²SCAN against HSE06": {"on_each_member's_sign": {"agree": 4, "disagree": 0}, "on_each_pair's_order": {"agree": 6, "disagree": 0}, "mean_difference": 0.35, "mean_absolute_difference_as_percent_of_the_mean_size": 2.8, "mean_absolute_difference_in_changes_between_members_as_percent_of_their_mean_size": 7.2}}}]}